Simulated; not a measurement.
{"material": "P4mm BaTiO₃(110) on P2₁/c PrCuS₂(110)", "family": "junctions of semiconductors and insulators", "design": {"substrate": "PrCuS2", "film": "BaTiO3", "fit": 1}, "method": "One abrupt interface between two stoichiometric slabs in vacuum, at 0 K, with the film strained to the substrate. Indices are on the axes of each space group's standard setting. Each crystal was relaxed beforehand in r²SCAN+rVV10 in VASP. The learned potential PET-MAD ranked its faces and endings, and with D3 chose the arrangement, and but for magnetic metals and some other magnets set the film's thinning and inner displacements and each slab's far face, which DFT holds as they are. r²SCAN+rVV10 in our DFT code (PAW, 480 eV, dipole correction) relaxed up to 6 Å on each side of the interface, and the same atoms of each slab alone, for up to three pairs of endings. The values are those of the pair with the highest work of separation less the cost of its two cuts, which is the potential's less what the bare slabs gain in DFT. Band edges are those of the unstrained bulk crystals in HSE06, plus any spin–orbit shift from r²SCAN in VASP, lined up by the atoms' potentials in each slab's middle, and followed to the interface along any field there.", "check_against_measurements": {"summary": "The valence offsets were compared with published measurements on 103 pairs, whatever face was measured, and the conduction offsets on 40, many of them derived from measured gaps. They were 0.91 and 0.93 eV off (root mean square). Half of the valence offsets were within 0.38 eV, but 19 missed by over 1 eV, and the worst by 3.9 eV. Sorted afterwards, those with a face that is said to be made neutral by a partly filled plane, or with a warning of a field, did no better than predicting no change, and those with a gap of over 6 eV were about 1.2 eV off. The work and the dipole are unchecked. About a fifth of the library was added after this comparison: most of its magnets, ordered alloys and semimetals, every crystal of over 24 atoms, and those with Pr, Nd or a noble gas.", "properties": {"valence offset": {"bar": "missed, with a mean error in a change of 0.92 eV, against a bar of 0.35 and 1.76 for predicting no change", "least_change_taken_as_resolved": "0.95 eV"}, "conduction offset": {"bar": "missed, with a mean error in a change of 0.70 eV, against a bar of 0.35 and 1.42 for predicting no change", "least_change_taken_as_resolved": "0.95 eV"}}}, "warnings": ["The 4f electrons of Pr are held in the core, as for a trivalent atom, by pslibrary's PAW files with an added f projector that was set by agreement with VASP.", "In real PrCuS₂, 4f levels can lie inside this gap, which may then be narrower, and neither code has them.", "Nothing tests how far the two crystals would react in time, or whether this interface could be grown. Other faces, endings or oxygen contents can give very different values."], "caution": "Some of these results are doubtful; see the notes after them.", "substrate": {"formula": "PrCuS2", "space_group": "P2_1/c", "lattice_lengths_A": [6.531, 7.22, 6.86], "face": "(110)", "cells_in_the_ending": 1, "outer_planes_before_relaxing": "S, Pr at 0.5 Å, PrCuS at 1.1 Å, S₂ at 1.5 Å (the cut goes through a plane of S₂, and leaves it partly filled, with S)", "on_the_relaxed_bare_face": "each element's outermost atom lies at a depth of 0.0 Å for S, 0.8 Å for Pr and 1.3 Å for Cu", "hse06_gap_eV": 2.06, "r2scan_rvv10_gap_without_spin_orbit_coupling_eV": 1.37, "spin_orbit_coupling_included": true, "bare_ionisation_energy_eV": 4.88, "bare_electron_affinity_eV": 2.82}, "film": {"formula": "BaTiO3", "space_group": "P4mm", "lattice_lengths_A": [3.976, 3.976, 4.038], "face": "(110)", "cells_in_the_ending": 1, "outer_planes_before_relaxing": "O, BaTiO at 1.4 Å, O₂ at 2.8 Å (the cut goes through a plane of O₂, and leaves it partly filled, with O)", "on_the_relaxed_bare_face": "each element's outermost atom lies at a depth of 0.0 Å for O, 0.9 Å for Ba and 1.3 Å for Ti", "note": "The lattice lengths are the unstrained crystal's, and the bare levels the strained film's.", "hse06_gap_eV": 3.28, "r2scan_rvv10_gap_without_spin_orbit_coupling_eV": 2.21, "spin_orbit_coupling_included": true, "bare_ionisation_energy_eV": 6.95, "bare_electron_affinity_eV": 3.66}, "fit": "3 cells of BaTiO₃(110) on 1 of PrCuS₂(110), with [1-1-1] along [001], in 66.5 Å² and 185 atoms; the film is strained by +2.8% and −5.0% in the plane and +0.9% along its normal", "values": {"valence_offset_eV": -2.97, "conduction_offset_eV": -1.74, "work_of_separation_J_per_m2": 1.02, "shortest_distance_across_A": 2.07, "interface_dipole_eV": -0.9, "alignment": "staggered (type II), with the lower conduction edge in BaTiO₃ and the higher valence edge in PrCuS₂"}, "standard_errors": {"valence_offset_eV": 0.2, "conduction_offset_eV": 0.2, "interface_dipole_eV": 0.2}, "definitions": {"valence_offset_eV": "The film's valence edge less the substrate's.", "conduction_offset_eV": "The film's conduction edge less the substrate's.", "work_of_separation_J_per_m2": "The energy to part the interface into two relaxed slabs, with the film still strained.", "shortest_distance_across_A": "The shortest distance between an atom of the substrate and one of the film.", "interface_dipole_eV": "How far joining raises the film's levels against the substrate's, from where a common vacuum level puts them.", "standard_errors": "Rough allowances for tied endings, a field in a slab, charge in r²SCAN's bands or a semimetal's gap on the k-mesh. They aren't statistical, and leave out the method's own error."}, "search": ["the learned potential PET-MAD, with D3's dispersion, relaxed 32 placings, and has a work of separation of 1.12 J/m² for this one", "PrCuS₂ ends, before relaxing and in one cell of its face, in S, Pr at 0.5 Å, PrCuS at 1.1 Å, S₂ at 1.5 Å (the cut goes through a plane of S₂, and leaves it partly filled, with S)", "BaTiO₃ ends, before relaxing and in one cell of its face, in O, BaTiO at 1.4 Å, O₂ at 2.8 Å (the cut goes through a plane of O₂, and leaves it partly filled, with O)", "the potential has no spin, and was given La in place of Pr"], "other_endings": [], "bonding": "shortest distance across 2.07 Å (O–Cu, the film's atom first); contacts within 1.17 times their covalent radii and 0.7 Å of both atoms' shortest: O–Cu 1.5 per nm² at 2.07 Å, O–Pr 4.5 per nm² at 2.46–2.56 Å, Ti–S 1.5 per nm² at 2.79 Å, Ba–S 4.5 per nm² at 2.96–3.28 Å", "structure": {"cell_A": [[6.86, 0.0, 0.0], [-0.903, 9.694, 0.0], [0.0, 0.0, 57.6]], "symbols": "S Pr Cu Pr S S S Cu Cu S S S Pr Cu Pr S S Pr Cu Pr S S S Cu Cu S S S Pr Cu Pr S S Pr Cu Pr S S S Cu Cu S S S Pr Cu Pr S S Pr Cu Pr S S S Cu Cu S S S Pr Cu Pr S S Pr Cu Pr S S S Cu Cu S S S Pr Cu Pr S O Ba Ti O O O Ba Ti O O O Ba Ti O O O Ba Ti O O O Ba Ti O O O Ba Ti O O O Ba Ti O O O Ba Ti O O O Ba Ti O O O Ba Ti O O O Ba Ti O O O Ba Ti O O O Ba Ti O O O Ba Ti O O O Ba Ti O O O Ba Ti O O O Ba Ti O O O Ba Ti O O O Ba Ti O O O Ba Ti O O O Ba Ti O O", "substrate_atoms": 80, "positions_from_the_learned_potential_A": [[3.75, 1.75, 6.61], [3.61, 8.68, 7.42], [5.53, 1.84, 7.95], [3.43, 4.35, 7.91], [0.26, 0.21, 7.93], [1.64, 6.69, 7.81], [5.13, 6.49, 8.24], [2.15, 1.4, 8.14], [0.99, 8.52, 9.21], [5.34, 3.29, 9.65], [1.86, 3.01, 9.75], [3.09, 9.38, 9.97], [0.28, 5.46, 10.08], [4.43, 7.47, 10.22], [-0.06, 1.04, 10.7], [-0.29, 7.99, 11.21], [2.98, 5.97, 11.52], [3.68, 3.23, 12.06], [5.11, 6.46, 12.53], [2.43, 8.59, 12.63], [6.41, 4.52, 12.82], [1.72, 1.29, 12.9], [5.15, 1.03, 13.14], [1.68, 5.47, 13.41], [1.03, 3.1, 14.19], [4.42, 7.54, 14.46], [0.99, 7.27, 14.7], [3.16, 4.04, 14.78], [-0.63, 9.67, 14.97], [4.46, 2.11, 15.07], [5.86, 5.33, 15.54], [6.59, 2.59, 16.08], [2.98, 0.6, 16.34], [2.8, 7.54, 16.88], [5.11, 1.08, 17.35], [2.43, 3.21, 17.45], [5.5, 8.84, 17.64], [0.82, 5.61, 17.72], [4.25, 5.34, 17.96], [1.68, 0.09, 18.23], [0.13, 7.41, 19.01], [4.42, 2.16, 19.28], [0.99, 1.89, 19.52], [2.26, 8.36, 19.59], [6.23, 4.29, 19.79], [3.56, 6.42, 19.89], [4.96, 9.65, 20.36], [5.69, 6.9, 20.9], [2.07, 4.91, 21.16], [2.8, 2.17, 21.7], [4.21, 5.39, 22.16], [1.53, 7.52, 22.27], [5.5, 3.46, 22.46], [0.82, 0.23, 22.54], [3.34, 9.66, 22.78], [0.78, 4.41, 23.05], [0.13, 2.03, 23.82], [3.52, 6.47, 24.1], [0.09, 6.21, 24.33], [2.26, 2.98, 24.41], [5.33, 8.61, 24.61], [3.56, 1.04, 24.71], [4.97, 4.31, 25.24], [5.67, 1.54, 25.7], [1.19, 9.2, 25.95], [1.86, 6.47, 26.61], [3.34, 9.6, 26.92], [1.54, 2.09, 27.12], [4.71, 7.76, 27.22], [-0.11, 4.47, 27.5], [3.28, 4.26, 27.67], [-0.08, 8.71, 27.97], [-0.36, 6.04, 29.12], [3.5, 0.9, 28.81], [0.25, 0.89, 29.35], [1.44, 7.36, 29.29], [5.14, 2.98, 29.38], [2.64, 5.34, 29.62], [4.28, 8.6, 29.9], [4.74, 5.79, 30.51], [4.64, 1.67, 50.99], [4.44, 4.02, 50.06], [3.83, 0.83, 49.67], [3.89, 8.92, 49.75], [1.49, 9.69, 48.52], [4.62, 1.61, 48.26], [2.4, 2.41, 46.94], [5.92, 2.38, 46.99], [0.15, 0.93, 46.99], [4.68, 1.68, 45.56], [2.55, 0.06, 45.56], [4.54, 4.03, 44.14], [3.77, 0.76, 44.14], [3.96, 9.0, 44.14], [2.54, 0.06, 42.72], [4.68, 1.68, 42.73], [2.4, 2.42, 41.3], [5.91, 2.38, 41.3], [0.14, 0.92, 41.31], [4.68, 1.68, 39.89], [2.55, 0.06, 39.89], [4.54, 4.03, 38.47], [3.77, 0.76, 38.47], [3.96, 9.0, 38.47], [2.56, 0.05, 37.01], [4.69, 1.69, 37.04], [2.4, 2.39, 35.66], [5.92, 2.34, 35.64], [0.15, 0.9, 35.61], [4.65, 1.56, 34.25], [1.55, 9.69, 34.13], [4.39, 4.11, 32.94], [3.7, 1.07, 32.77], [3.46, 9.16, 32.19], [4.76, 2.04, 31.57], [-0.53, 8.13, 50.99], [0.16, 0.79, 50.06], [5.51, 7.29, 49.67], [-0.39, 5.69, 49.75], [4.07, 6.46, 48.52], [-0.56, 8.08, 48.26], [4.08, 8.87, 46.94], [0.74, 8.85, 46.99], [1.83, 7.39, 46.99], [-0.49, 8.14, 45.56], [4.23, 6.52, 45.56], [0.27, 0.8, 44.14], [5.46, 7.22, 44.14], [-0.31, 5.76, 44.14], [4.23, 6.52, 42.72], [-0.49, 8.14, 42.73], [4.09, 8.88, 41.3], [0.73, 8.84, 41.3], [1.83, 7.38, 41.31], [-0.49, 8.14, 39.89], [4.23, 6.52, 39.89], [0.27, 0.8, 38.47], [5.46, 7.22, 38.47], [-0.31, 5.76, 38.47], [4.23, 6.54, 37.0], [-0.5, 8.13, 37.06], [4.06, 8.88, 35.61], [0.74, 8.83, 35.58], [1.84, 7.34, 35.61], [-0.56, 8.07, 34.28], [4.07, 6.6, 34.04], [0.15, 0.79, 32.66], [5.55, 7.08, 32.9], [-0.23, 5.62, 32.99], [6.05, 8.19, 31.62], [2.06, 4.9, 50.99], [1.85, 7.26, 50.06], [1.24, 4.06, 49.67], [2.2, 2.46, 49.75], [-0.2, 3.23, 48.52], [2.03, 4.84, 48.26], [-0.19, 5.64, 46.94], [3.33, 5.61, 46.99], [4.42, 4.16, 46.99], [2.09, 4.91, 45.56], [-0.04, 3.29, 45.56], [1.95, 7.26, 44.14], [1.19, 3.99, 44.14], [2.28, 2.53, 44.14], [-0.04, 3.29, 42.72], [2.09, 4.91, 42.73], [-0.18, 5.65, 41.3], [3.32, 5.61, 41.3], [4.41, 4.15, 41.31], [2.09, 4.91, 39.89], [-0.04, 3.29, 39.89], [1.95, 7.26, 38.47], [1.19, 3.99, 38.47], [2.28, 2.53, 38.47], [-0.01, 3.28, 37.01], [2.1, 4.92, 37.04], [-0.19, 5.64, 35.71], [3.27, 5.66, 35.67], [4.4, 4.21, 35.62], [2.1, 4.84, 34.25], [-0.15, 3.2, 34.13], [1.84, 7.25, 32.48], [1.17, 4.05, 32.92], [2.22, 2.38, 32.83], [1.83, 4.7, 31.43]], "relaxed_positions_A": [[3.75, 1.75, 6.61], [3.61, 8.68, 7.42], [5.53, 1.84, 7.95], [3.43, 4.35, 7.91], [0.26, 0.21, 7.93], [1.64, 6.69, 7.81], [5.13, 6.49, 8.24], [2.15, 1.4, 8.14], [0.99, 8.52, 9.21], [5.34, 3.29, 9.65], [1.86, 3.01, 9.75], [3.09, 9.38, 9.97], [0.28, 5.46, 10.08], [4.43, 7.47, 10.22], [-0.06, 1.04, 10.7], [-0.29, 7.99, 11.21], [2.98, 5.97, 11.52], [3.68, 3.23, 12.06], [5.11, 6.46, 12.53], [2.43, 8.59, 12.63], [6.41, 4.52, 12.82], [1.72, 1.29, 12.9], [5.15, 1.03, 13.14], [1.68, 5.47, 13.41], [1.03, 3.1, 14.19], [4.42, 7.54, 14.46], [0.99, 7.27, 14.7], [3.16, 4.04, 14.78], [-0.63, 9.67, 14.97], [4.46, 2.11, 15.07], [5.86, 5.33, 15.54], [6.59, 2.59, 16.08], [2.98, 0.6, 16.34], [2.8, 7.54, 16.88], [5.11, 1.08, 17.35], [2.43, 3.21, 17.45], [5.5, 8.84, 17.64], [0.82, 5.61, 17.72], [4.25, 5.34, 17.96], [1.68, 0.09, 18.23], [0.13, 7.41, 19.01], [4.42, 2.16, 19.28], [0.99, 1.89, 19.52], [2.26, 8.36, 19.59], [6.23, 4.29, 19.79], [3.56, 6.42, 19.89], [4.96, 9.65, 20.36], [5.69, 6.9, 20.9], [2.07, 4.91, 21.16], [2.8, 2.17, 21.7], [4.21, 5.39, 22.16], [1.53, 7.52, 22.27], [5.5, 3.46, 22.46], [0.82, 0.23, 22.54], [3.34, 9.66, 22.78], [0.78, 4.41, 23.05], [0.13, 2.03, 23.82], [3.52, 6.47, 24.1], [0.09, 6.21, 24.33], [2.26, 2.98, 24.41], [5.33, 8.61, 24.61], [3.56, 1.04, 24.71], [4.96, 4.3, 25.2], [5.69, 1.55, 25.72], [1.15, 9.21, 25.95], [1.88, 6.49, 26.55], [3.34, 9.63, 26.9], [1.53, 2.1, 27.08], [4.69, 7.76, 27.21], [-0.1, 4.49, 27.47], [3.27, 4.28, 27.64], [-0.08, 8.7, 27.95], [-0.37, 6.08, 29.07], [3.47, 0.91, 28.81], [0.21, 0.9, 29.33], [1.47, 7.38, 29.26], [5.13, 2.98, 29.3], [2.61, 5.36, 29.59], [4.25, 8.6, 29.83], [4.74, 5.81, 30.49], [4.63, 1.67, 50.94], [4.42, 4.02, 50.01], [3.82, 0.83, 49.62], [3.87, 8.92, 49.7], [1.48, 9.69, 48.47], [4.61, 1.61, 48.21], [2.39, 2.41, 46.9], [5.91, 2.38, 46.94], [0.14, 0.93, 46.95], [4.67, 1.68, 45.51], [2.53, 0.06, 45.52], [4.53, 4.03, 44.09], [3.76, 0.76, 44.09], [3.95, 9.0, 44.1], [2.53, 0.06, 42.68], [4.67, 1.68, 42.68], [2.39, 2.42, 41.26], [5.9, 2.38, 41.25], [0.13, 0.92, 41.26], [4.67, 1.68, 39.84], [2.53, 0.06, 39.85], [4.53, 4.03, 38.42], [3.76, 0.76, 38.42], [3.95, 9.0, 38.42], [2.55, 0.05, 36.98], [4.68, 1.69, 37.01], [2.4, 2.39, 35.61], [5.92, 2.34, 35.59], [0.15, 0.89, 35.59], [4.65, 1.56, 34.23], [1.56, 9.68, 34.1], [4.4, 4.12, 32.9], [3.73, 1.09, 32.7], [3.5, 9.17, 32.17], [4.79, 2.07, 31.56], [-0.54, 8.13, 50.94], [0.15, 0.79, 50.01], [5.5, 7.29, 49.62], [-0.4, 5.69, 49.7], [4.06, 6.46, 48.47], [-0.57, 8.08, 48.21], [4.07, 8.87, 46.9], [0.73, 8.85, 46.94], [1.82, 7.39, 46.95], [-0.5, 8.14, 45.51], [4.22, 6.52, 45.52], [0.26, 0.8, 44.09], [5.45, 7.22, 44.09], [-0.32, 5.77, 44.1], [4.22, 6.52, 42.68], [-0.5, 8.14, 42.68], [4.08, 8.88, 41.26], [0.72, 8.84, 41.25], [1.82, 7.38, 41.26], [-0.5, 8.14, 39.84], [4.22, 6.52, 39.85], [0.26, 0.8, 38.42], [5.45, 7.22, 38.42], [-0.32, 5.77, 38.42], [4.22, 6.55, 36.97], [-0.51, 8.13, 37.04], [4.04, 8.88, 35.55], [0.73, 8.83, 35.52], [1.83, 7.34, 35.59], [-0.58, 8.07, 34.26], [4.06, 6.6, 34.02], [0.16, 0.79, 32.61], [5.54, 7.08, 32.85], [-0.22, 5.62, 32.97], [6.07, 8.19, 31.59], [2.04, 4.9, 50.94], [1.84, 7.26, 50.01], [1.23, 4.06, 49.62], [2.19, 2.46, 49.7], [-0.21, 3.23, 48.47], [2.02, 4.84, 48.21], [-0.2, 5.64, 46.9], [3.32, 5.61, 46.94], [4.41, 4.16, 46.95], [2.08, 4.91, 45.51], [-0.05, 3.29, 45.52], [1.94, 7.27, 44.09], [1.17, 3.99, 44.09], [2.27, 2.53, 44.1], [-0.05, 3.29, 42.68], [2.08, 4.91, 42.68], [-0.19, 5.65, 41.26], [3.31, 5.61, 41.25], [4.4, 4.15, 41.26], [2.08, 4.91, 39.84], [-0.05, 3.29, 39.85], [1.94, 7.27, 38.42], [1.17, 3.99, 38.42], [2.27, 2.53, 38.42], [-0.03, 3.28, 36.98], [2.09, 4.92, 37.01], [-0.19, 5.64, 35.67], [3.26, 5.67, 35.62], [4.39, 4.21, 35.59], [2.1, 4.83, 34.23], [-0.15, 3.19, 34.1], [1.84, 7.26, 32.42], [1.17, 4.07, 32.88], [2.23, 2.39, 32.8], [1.84, 4.71, 31.4]], "largest_force_eV_per_A": 0.019}, "notes_on_the_results": {"warnings": ["PrCuS₂'s bare levels, and so the dipole, are those of its partly filled plane, and may be far from a real surface's. So may the line-up, where the crystals hardly bond.", "The slab of BaTiO₃ carries a field, by which its levels are put 0.29 eV lower at the interface than in its middle. The values are less sure for that.", "In the slab of BaTiO₃, the elements' potentials have shifted from the bulk's by amounts that differ by 0.41 eV, and their mean places its edges.", "BaTiO₃'s bare levels, and so the dipole, are those of its partly filled plane, and may be far from a real surface's. So may the line-up, where the crystals hardly bond.", "In r²SCAN's narrower gaps the two crystals' bands overlap, so charge that passes between them may make the offsets too small."]}, "run_times": ["structure search with the learned potential PET-MAD and D3 (185 atoms): 417 s on 16 vCPUs (Intel Xeon).", "r²SCAN+rVV10 potentials and edges of a bulk crystal in our DFT code, 2 runs (5 to 16 atoms): 7 to 13 s each on 16 vCPUs (AMD EPYC, Intel Xeon).", "HSE06 band edges of a bulk crystal in our DFT code (16 atoms): 38 s on 16 vCPUs (Intel Xeon).", "HSE06 band edges of a bulk crystal in our DFT code (5 atoms): 14 s on 16 vCPUs (Intel Xeon).", "r²SCAN+rVV10 relaxation of a slab in our DFT code, 3 runs (80 to 185 atoms): 48 to 483 s each on 16 vCPUs (AMD EPYC).", "r²SCAN+rVV10 single point of a slab in our DFT code, 3 runs (80 to 185 atoms): 37 to 214 s each on 16 vCPUs (AMD EPYC, Intel Xeon)."]}